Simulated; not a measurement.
{"reaction": "MoOCl4 + N2H4 → MoO(NH2NH)Cl3 + HCl", "what": "Protolysis in the gas: the NH2NH of N2H4 takes the place of Cl on Mo, and that leaves with its H.", "about": "One reaction of two uncharged molecules in the gas. The first is a precursor for atomic layer or chemical vapour deposition, a fragment of one or the product of its earlier exchanges, and the other a co-reactant, etchant, by-product or radical that it may meet. Such reactions run where doses overlap, and are only analogues of those on a surface. The reaction was listed by rule, so the same pair may react faster in another way, and its molecules may never have been made. Each is taken as a monomer, though some, such as BH3 and many of Al's, dimerise. Formulas show which atoms are joined, and no multiple bonds.", "method": {"program": "PySCF 2.15.1, in Gaussian basis sets with density fitting. Elements beyond Kr have scalar-relativistic core potentials, and lighter ones no relativity.", "search": "The learned potential OrbMol-v2 searched each molecule's shapes, conformers and spins. It sought the path from random guesses with the bonds half made, and by drawing the free molecules together, and followed each saddle down on both sides. Isomers of one complex are taken to interconvert freely.", "structures": "The lowest few forms of each molecule and the lowest path's saddles were relaxed in ωB97X-D3(BJ), in def2-TZVP with def2-SVP on C and H. So were that path's intermediates, and the reactants' complex and the deepest one where the potential binds them by over 34 kJ/mol, in one whole spin. That functional also gave the harmonic vibrations (by finite differences), the dipoles, the Mayer bond orders and the Hirshfeld charges, whose free atoms are spherical, spin-restricted Hartree–Fock ones.", "energies": "Single points on those structures in def2-TZVPD, with no counterpoise correction. ωB97M-V is the main method, and each molecule has the spin that is lowest in it. Open shells are unrestricted, and so is a singlet saddle, pair's complex or molecule with a partly filled d shell, where ωB97X-D3(BJ) finds that lower. Those states were tested for stability only in that functional, from which the others start. The d⁰ molecules of Cr, Ru and Os were tested too, unless a doubt says otherwise, but are taken as open shells only where all four functionals prefer that by 8 kJ/mol or more, since exact exchange favours it. Other singlet molecules are restricted and untested. r²SCAN has no exact exchange, and usually puts barriers too low. Spin–orbit coupling is left out, but for the levels of free O, OH and halogen atoms, which are from separate first-order PBE0 runs in our DFT code.", "CCSD(T)": "On restricted Hartree–Fock orbitals with a frozen core, in def2-TZVPP, plus MP2's change on going to def2-QZVPP. It isn't extrapolated to a complete basis. Transition metals' outer s and p shells, and the d shells of Ga to Br and In to I, are correlated in these valence bases with no counterpoise correction, which overbinds their saddles and complexes (by up to 26 kJ/mol, or 39%, in a few tests in MP2).", "thermal_terms": "Ideal gases at 1 bar, of rigid rotors with unscaled harmonic vibrations, each in one conformer. The entropy of modes under about 100 cm⁻¹ is damped by Grimme's formula. All the methods share these terms.", "rates": "Transition-state theory from the free reactants over each saddle, with Eckart's tunnelling. That is in series with their meeting, as hard spheres 5 Å across, and with the products' parting, by detailed balance with such a meeting (or for a single product, with its falling apart at kT/h). They're forward rates, in the limit of high pressure, with any complex in a steady state. An error of 10 kJ/mol changes one eightfold at 300 °C. The shared entropies' error can be tenfold too, and isn't in the spread."}, "known_errors": ["Against measurements on small molecules, ωB97M-V missed three of our five marks. Its reaction enthalpies are off by 7 kJ/mol on average (8%) in 27 cases with no transition metal, which passed, and by 20 (24%) in 14 with one, which missed. Its 16 rates of abstraction are off threefold on average, which passed. Its 12 other rates are off twentyfold, and their changes between like cases by 106%, which missed. The worst are its only two of transition metals: Ti(NMe2)4 with NH3 is ten million times too slow, for no known reason, and Fe(CO)4 with H2, which changes spin, 20,000 times too fast. Its 20 activation energies are off by 7 kJ/mol (42%), which missed. In that order CCSD(T), which lacks that Ti case, is off by 6%, 16%, elevenfold, eightfold and 21%. Four more cases have no calculated rate. Nearly all the rates are of silanes and germanes, and none is of Mo, W, Ru, Rh or Ir, nor of an exchange between centres, a silylation, an addition to an oxo or a transfer of O.", "In 47 random cases with a rate, most of them small, a separate search from other random starts gave one over ten times higher in 1 (2%), by 300,000 times, and over ten times lower in 2.", "DFT refines only the potential's lowest saddle for a stage, unless that fails. "], "molecules": {"MoOCl4": {"spin": "singlet", "reacting_bonds": ["Mo–Cl 2.27 Å, order 1.09"], "charges_e": ["Mo +0.82"], "dipole_D": 0.01, "symmetry_number": 4}, "N2H4": {"spin": "singlet", "reacting_bonds": ["H–N 1.02 Å, order 0.99"], "dipole_D": 2.04, "symmetry_number": 2}, "MoO(NH2NH)Cl3": {"spin": "singlet", "reacting_bonds": ["Mo–N 1.97 Å, order 1.00; summed over that group's 2 donor atoms, 1.55"], "charges_e": ["Mo +0.77"], "dipole_D": 7.6, "symmetry_number": 1}, "HCl": {"spin": "singlet", "reacting_bonds": ["H–Cl 1.28 Å, order 0.99"], "dipole_D": 1.26, "symmetry_number": 1}}, "reaction_enthalpy_at_298_K_kJ_mol": {"ωB97M-V": -63.8, "PW6B95-D3(BJ)": -53.9, "PBE0-D3(BJ)": -54.4, "r²SCAN-D4": -47.6, "CCSD(T)": -67.1, "range": "19.5 kJ/mol, 34% of their mean size", "signs": "agree"}, "of_which_zero_point_kJ_mol": -7.5, "reaction_entropy_at_298_K_J_mol_K": -24.4, "ωB97M-V_reaction_free_energy_at_1_bar_kJ_mol": {"100 °C": -54.8, "200 °C": -52.7, "300 °C": -50.8, "400 °C": -49.1}, "paths": [{"whole_spin": "singlet", "tries": 272, "path": "The lowest found. A lower one may exist.", "stages": [{"saddle_between": "the reactants' complex and the products' complex, by descents in DFT", "imaginary_mode_cm-1": "947i", "enthalpy_over_the_free_reactants_at_298_K_kJ_mol": {"ωB97M-V": -41.9, "PW6B95-D3(BJ)": -30.3, "PBE0-D3(BJ)": -37.7, "r²SCAN-D4": -38.1, "CCSD(T)": -43.4, "range": "13.1 kJ/mol, 34% of their mean size", "signs": "agree"}, "of_which_zero_point_kJ_mol": -5.3, "entropy_at_298_K_J_mol_K": -178.4, "parting": ["Mo–Cl 2.81 Å, order 0.42", "H–N 1.34 Å, order 0.31"], "forming": ["Mo–N 2.09 Å, order 0.75; summed over that group's 2 donor atoms, 1.36", "H–Cl 1.49 Å, order 0.60"], "charge_on_the_first_reactants_atoms_e": -0.41, "structure_Å": "Mo 0.00 0.00 0.00; Cl 2.02 -1.08 0.02; Cl 1.42 1.88 0.22; Cl 0.11 0.70 -2.72; Cl -0.74 -2.08 -0.84; O -0.52 -0.08 1.55; N -1.99 0.48 -0.62; H -2.72 0.36 0.08; H -2.22 0.16 -1.56; N -1.21 1.60 -0.57; H -0.59 1.61 -1.76; H -1.46 2.30 0.13"}], "lowest_complexes_found": [{"what": "the reactants' complex", "enthalpy_over_the_free_reactants_at_298_K_kJ_mol": {"ωB97M-V": -92.3, "PW6B95-D3(BJ)": -88.0, "PBE0-D3(BJ)": -89.2, "r²SCAN-D4": -90.0, "range": "4.3 kJ/mol, 5% of their mean size", "signs": "agree"}, "entropy_at_298_K_J_mol_K": -152.9, "parting": ["Mo–Cl 2.30 Å, order 1.04", "H–N 1.02 Å, order 0.98"], "forming": ["Mo–N 2.42 Å, order 0.40; summed over that group's 2 donor atoms, 0.42", "H–Cl 2.64 Å, order 0.03"], "charge_on_the_first_reactants_atoms_e": -0.14}]}], "rates": {"°C": [100, 200, 300, 400], "log10_rate_constant_cm3_per_molecule_and_s": {"ωB97M-V": [-10.0, -10.9, -11.5, -12.0], "PW6B95-D3(BJ)": [-11.5, -12.2, -12.6, -12.9], "PBE0-D3(BJ)": [-10.5, -11.4, -11.9, -12.3], "r²SCAN-D4": [-10.4, -11.3, -11.9, -12.3], "CCSD(T)": [-9.8, -10.8, -11.4, -11.8], "range": [1.7, 1.4, 1.2, 1.1]}, "ωB97M-V_log10_chance_per_collision": [-0.6, -1.6, -2.3, -2.7], "ωB97M-V_limited_at_300_°C_by": "a saddle", "ωB97M-V_tunnelling_factor_at_the_highest_saddle": [1.0, 1.0, 1.0, 1.0]}, "doubts": ["Some of these results are doubtful; see the notes after them."], "notes_on_the_results": {"doubts": ["Its highest saddle lies below the free reactants in electronic energy, where transition-state theory overstates the rate. No barrier was sought on the way into the complex before it."]}, "run_times": ["search over shapes, conformers and spins, with the learned potential OrbMol-v2, 4 runs (2 to 10 atoms): 10 to 33 s each on 4 vCPUs (AMD EPYC).", "ωB97X-D3(BJ) relaxations and vibrations, and single points in four functionals, in PySCF, 2 runs (6 to 10 atoms): 326 to 1,400 s each on 8 vCPUs (AMD EPYC).", "ωB97X-D3(BJ) relaxations and vibrations, and single points in four functionals, in PySCF, 2 runs (2 to 6 atoms): 8 to 35 s each on 4 vCPUs (AMD EPYC).", "search for a reaction's path, with the learned potential OrbMol-v2, 2 runs (12 atoms): 370 to 603 s each on 16 vCPUs (AMD EPYC).", "ωB97X-D3(BJ) saddle search and vibrations, and single points in four functionals, in PySCF (12 atoms): 1,644 s on 16 vCPUs (AMD EPYC).", "ωB97X-D3(BJ) relaxation of a complex, its vibrations, and single points in four functionals, in PySCF (12 atoms): 814 s on 16 vCPUs (AMD EPYC).", "CCSD(T) in a triple-zeta basis, and MP2 in that and a quadruple-zeta one, in PySCF (12 atoms): 2,694 s on 32 vCPUs (AMD EPYC).", "CCSD(T) in a triple-zeta basis, and MP2 in that and a quadruple-zeta one, in PySCF (6 atoms): 504 s on 8 vCPUs (AMD EPYC).", "CCSD(T) in a triple-zeta basis, and MP2 in that and a quadruple-zeta one, in PySCF, 2 runs (2 to 6 atoms): 4 to 22 s each on 4 vCPUs (AMD EPYC).", "CCSD(T) in a triple-zeta basis, and MP2 in that and a quadruple-zeta one, in PySCF (10 atoms): 2,028 s on 16 vCPUs (AMD EPYC)."]}